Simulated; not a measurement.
{"film": "amorphous In–Ga–Zn oxide (In:Ga:Zn = 3:2:1)", "defect": "two H in an oxygen vacancy", "series": "Pairs of H in oxygen vacancies in amorphous In–Ga–Zn oxide (In:Ga:Zn = 3:2:1), from site to site", "method": "Plane-wave PAW DFT in our DFT code, at the one k-point (¼, ¼, ¼) and at the film's own fixed lattice. r²SCAN found the structures, with the middle of a smooth cutoff at 330 eV in the searches and then at 540 eV. HSE06, DD-PBE0 and HISS are single points at those structures, at 510 eV. DD-PBE0 has 1/ε∞ = 0.267 of exact exchange, by the film's calculated ε∞, and HISS is a double range-separated hybrid. An even number of electrons was relaxed without spin, and then tested for a lower magnetic state in r²SCAN, but in the hybrids only at saddles with a narrow gap. \"HSE06, relaxed\" is no single point, but has each structure converged again in HSE06. At each charge DFT relaxed starting structures about the site, and for a full shell that stayed there a learned potential proposed more. The lowest form at the site was taken, which needn't be the lowest in the cell. Where hops were searched, it then settled, step by step, into any lower minimum that it reaches with its electrons kept, either over less than 0.2 eV or, if that minimum is no hop away, by a way no higher than its lowest hop. Values are for the settled form unless they say otherwise. At charge 0 only forms with both H on metals were searched, and others may lie lower. At +2, which was searched less widely, the pair is H₂, or one H on metal with a hydroxyl near it. A hop moves an O or H by over 1.5 Å to another site, or changes what an H is bonded to. It keeps any trapped electrons at every minimum and saddle on its way, and in r²SCAN has a barrier back of at least 0.15 eV. Its barrier is r²SCAN's highest saddle over the start, with no zero-point energy or correction for images. Where it has several, those within 0.1 eV of that one were tested too, and some lower ones, as where its prefactor is large. Its rate adds the waiting time over any of them that lengthens the wait by a quarter or more in some method. An untested one may still be the slowest. A rate is along that one way, and counts no time in any minimum but the start. A hop's end may fall further. A single hop may be undone, so these aren't the activation energies of diffusion. Climbing-image nudged elastic bands (NEBs) ran towards the likeliest neighbouring minima. A saddle was sought at each hump, and any that converged was relaxed down both sides, until saddles, or NEBs with no hump, joined the two ends, or a few rounds had run. The lowest hops found are given, with each sort of end in turn. Rates are from harmonic transition-state theory with quantum modes and no thermal expansion, times Skodje and Truhlar's tunnelling factor for a parabolic barrier. A prefactor is one saddle's rate divided by exp(−barrier/kT), so it includes the zero-point energy, which the barrier leaves out. Every method's rate has r²SCAN's prefactor, in which any other mode within 15 cm⁻¹ of zero counts as 15. The modes are the whole cell's, at the lower cutoff. Structures and charges are r²SCAN's. In, Ga and Zn count as bonded to O within 2.65, 2.35 and 2.5 Å, and to H within 2.45, 2.2 and 2.25. A bond to O is broken or made if it passes that by 0.15 Å on both sides. Coordinates are in Å from the O, the vacant site, the H or the middle of two H.", "film's_making": "The film is modelled by 8 cubic, periodic and stoichiometric cells of 174 atoms, with no surface and no hydrogen of their own. A learned potential cooled each from a melt, at 10 K/ps from 1,900 to 700 K, at no pressure. r²SCAN relaxed the cells to zero pressure, though a cube keeps a shear stress of about 1 GPa, and aged them: it put a vacancy (neutral, and +2) or a proton at each O, or a hydride beside each metal atom, relaxed, undid that and relaxed again, and kept any form that was over 0.04 eV lower with no O–O or metal–metal bond. A wider search can still find lower ones. A sputtered or ALD film isn't made so, and its structure may differ.", "known_errors": "At 34 sites r²SCAN's search was repeated with twice the effort and another seed. Of their 50 lowest barriers, 37 stayed within 0.05 eV. The rest moved by a median of 24%, and three several-fold, mostly as the defect began in another form. At the full cutoff and with opposite finite differences, 12 hops' r²SCAN prefactors moved by 0.08 of a decade (root mean square; 20%), but the harmonic approximation itself wasn't tested. Converged again in cells eight times as large, in r²SCAN at the lower cutoff, 61 barriers moved by 0.10 eV (root mean square; 12% of their mean), and most where the defect rearranges the film widely. Nine more had saddles whose filled level lay over r²SCAN's conduction edge or within 0.3 eV of it, and at least four of those ionised. Even with their electrons kept at the defect, the nine fell by 25% on average (17% in HSE06 at those structures), and two by over 75%. At the same structures, 31 r²SCAN barriers differed in VASP by 0.05 eV (root mean square; 6%). Against the RPA at the same structures, 36 barriers of defects with H were on average 12% lower in r²SCAN, and 7 to 8% in HSE06 and DD-PBE0, while HISS's scattered by 12%. For 24 of bare vacancies, the root mean square difference was 5% in HSE06 and DD-PBE0, 10% in r²SCAN and 14% in HISS.", "lab_check": "We found no measured barrier or rate that is known to be this defect's, so these values are unchecked. Models of films' anneals and transistors' drift that were built on like calculations have missed their tests against measurements.", "cell": {"atoms": "In36 Ga24 Zn12 O102", "side_Å": 13.08, "film's_density_g/cm³": 6.15}, "site": "cell 2, site 82 (In2Zn), an O that was chosen at random, apart from its cell's others", "charges": [{"charge": "0", "start": {"vacant_O_site_in_the_perfect_film": {"its_metals_(and_how_many_O_each_has)": "Zn at 2.01 Å (5 O), In at 2.04 Å (5 O), In at 2.10 Å (5 O)", "Bader_charge_e": -1.25, "electron's_potential_energy_over_the_mean_at_O_eV": 0.44}, "hydrogen_is": "two H on metals", "hydrogen": [{"nearest_O_Å": 2.467, "its_metals": "In at 1.73 Å (4 O), In at 2.40 Å (6 O)", "other_H_Å": 2.682, "Bader_charge_e": -0.37}, {"nearest_O_Å": 2.553, "its_metals": "In at 1.78 Å (4 O), Zn at 2.03 Å (4 O)", "other_H_Å": 2.682, "Bader_charge_e": -0.39}]}, "search": "31 relaxations at neighbouring places, 16 NEBs and 19 saddles", "ionising": "It can give electrons to the conduction band, as it becomes H₂. In r²SCAN the lowest such way found has its top 1.42 eV over the start. That is only an upper bound, and has no rate, since the band lies well over its true edge at this k-point.", "hops": [{"hop": "H moves among the metals", "saddles_on_the_way": 1, "H_moves_Å": [2.55, 0.47], "film's_change": {"furthest_move": "O by 0.69 Å", "move_over_0.5_Å": "1 O and 1 In", "bonds_broken": "1 In–O", "bonds_made": "2 In–O"}, "saddle": {"its_unstable_mode_moves_most": "H", "hydrogen": [{"nearest_O_Å": 2.078, "its_metals": "In at 1.77 Å (4 O), In at 1.92 Å (6 O), Ga at 2.18 Å (4 O)", "other_H_Å": 4.048, "Bader_charge_e": -0.43}, {"nearest_O_Å": 2.521, "its_metals": "In at 1.79 Å (4 O), Zn at 1.88 Å (4 O)", "other_H_Å": 4.048, "Bader_charge_e": -0.4}], "atoms_within_3.5_Å_of_the_moving_H_xyz": "H 0.00 0.00 0.00; In -1.43 1.04 0.12; In 0.75 -0.47 -1.71; O 1.93 -0.48 0.61; Ga 0.64 -0.67 1.98; O -1.21 0.54 -2.01; O -0.93 0.32 2.21; O 0.13 -2.52 -1.27; O 2.25 1.08 -1.75; Ga 3.06 0.98 0.17; O 0.45 -2.51 2.04; O -3.35 0.41 0.17; O -1.45 2.94 0.98", "imaginary_wavenumber_cm⁻¹": 309}, "end": {"hydrogen_is": "two H on metals", "hydrogen": [{"nearest_O_Å": 2.429, "its_metals": "In at 1.86 Å (4 O), Ga at 2.16 Å (4 O), In at 2.24 Å (6 O)", "other_H_Å": 4.976, "Bader_charge_e": -0.46}, {"nearest_O_Å": 2.49, "its_metals": "In at 1.77 Å (4 O), Zn at 1.80 Å (3 O)", "other_H_Å": 4.976, "Bader_charge_e": -0.4}]}, "end_over_the_start_eV": {"r²SCAN": 0.23, "HSE06": 0.23, "DD-PBE0": 0.23, "HISS": 0.21, "HSE06, relaxed": 0.25}, "barrier_eV": {"r²SCAN": 0.43, "HSE06": 0.43, "DD-PBE0": 0.43, "HISS": 0.43, "HSE06, relaxed": 0.45}, "barrier's_range_across_methods": {"eV": 0.02, "percent_of_their_mean": 5}, "zero-point_change_eV": 0.01, "rates": {"100 °C": {"prefactor_THz": 3.3, "log10_of_the_rate_per_second": {"r²SCAN": 6.7, "HSE06": 6.7, "DD-PBE0": 6.7, "HISS": 6.8, "HSE06, relaxed": 6.5}, "range_in_decades": 0.3, "H's_rate_over_D's": 1.2}, "250 °C": {"prefactor_THz": 3.8, "log10_of_the_rate_per_second": {"r²SCAN": 8.4, "HSE06": 8.4, "DD-PBE0": 8.4, "HISS": 8.5, "HSE06, relaxed": 8.3}, "range_in_decades": 0.2, "H's_rate_over_D's": 1.2}, "400 °C": {"prefactor_THz": 4.1, "log10_of_the_rate_per_second": {"r²SCAN": 9.4, "HSE06": 9.4, "DD-PBE0": 9.4, "HISS": 9.4, "HSE06, relaxed": 9.3}, "range_in_decades": 0.2, "H's_rate_over_D's": 1.3}}}, {"hop": "from two H on metals to one H on metal and a hydroxyl", "saddles_on_the_way": 1, "H_moves_Å": [1.81, 0.11], "film's_change": {"furthest_move": "O by 0.43 Å"}, "saddle": {"its_unstable_mode_moves_most": "H", "hydrogen": [{"nearest_O_Å": 1.517, "its_metals": "In at 1.91 Å (4 O)", "other_H_Å": 3.035, "Bader_charge_e": 0.02}, {"nearest_O_Å": 2.561, "its_metals": "In at 1.78 Å (4 O), Zn at 1.98 Å (4 O)", "other_H_Å": 3.035, "Bader_charge_e": -0.4}], "atoms_within_3.5_Å_of_the_moving_H_xyz": "H 0.00 0.00 0.00; O 1.41 0.46 0.32; In -1.80 -0.64 0.01; Ga 2.10 -1.18 -0.10; O 0.79 -2.60 0.22; O 1.45 -1.12 -2.05; O -2.45 1.06 1.07; H -1.77 1.30 -2.09; O 0.89 2.10 -2.16; In 2.06 2.38 -0.42; Ga 1.21 0.50 -2.90; O -1.79 -1.78 1.97; In -0.06 -2.66 -1.90; Ga -0.28 -2.83 1.78; O -2.01 -1.82 -2.15", "imaginary_wavenumber_cm⁻¹": 990}, "end": {"hydrogen_is": "one H on metal and a hydroxyl", "hydrogen": [{"nearest_O_Å": 0.969, "next_O_Å": 2.73, "between_those_O_Å": 3.7, "nearest_O's_metals": "Ga at 1.91 Å (5 O), In at 2.25 Å (6 O), Zn at 2.48 Å (5 O)", "other_H_Å": 3.428, "Bader_charge_e": 0.58}, {"nearest_O_Å": 2.531, "its_metals": "In at 1.77 Å (4 O), Zn at 2.02 Å (4 O)", "other_H_Å": 3.428, "Bader_charge_e": -0.39}], "trapped_electrons": {"of_the_highest_filled_level": "In with 4 O has 23% (and gains 0.74 e), In with 6 O has 10% (and gains 0.30 e)", "closest_of_those_metals": "In–In at 2.88 Å, against 3.42 in the perfect film"}}, "end_over_the_start_eV": {"r²SCAN": -0.66, "HSE06": -0.68, "DD-PBE0": -0.65, "HISS": -0.49, "HSE06, relaxed": -0.68}, "barrier_eV": {"r²SCAN": 0.61, "HSE06": 0.67, "DD-PBE0": 0.71, "HISS": 0.87, "HSE06, relaxed": 0.68}, "barrier's_range_across_methods": {"eV": 0.26, "percent_of_their_mean": 37}, "zero-point_change_eV": -0.09, "rates": {"100 °C": {"prefactor_THz": 200.0, "log10_of_the_rate_per_second": {"r²SCAN": 6.1, "HSE06": 5.2, "DD-PBE0": 4.7, "HISS": 2.6, "HSE06, relaxed": 5.1}, "range_in_decades": 3.5, "H's_rate_over_D's": 2.8}, "250 °C": {"prefactor_THz": 81.0, "log10_of_the_rate_per_second": {"r²SCAN": 8.1, "HSE06": 7.4, "DD-PBE0": 7.1, "HISS": 5.6, "HSE06, relaxed": 7.3}, "range_in_decades": 2.5, "H's_rate_over_D's": 2.0}, "400 °C": {"prefactor_THz": 55.0, "log10_of_the_rate_per_second": {"r²SCAN": 9.2, "HSE06": 8.7, "DD-PBE0": 8.4, "HISS": 7.2, "HSE06, relaxed": 8.6}, "range_in_decades": 2.0, "H's_rate_over_D's": 1.7}}, "notes": ["At the end, in r²SCAN, the highest filled level lies over the conduction edge or within 0.3 eV of it, so in a larger cell the band may take its electrons."]}, {"hop": "from two H on metals to H₂", "saddles_on_the_way": 1, "H_moves_Å": [1.22, 2.11], "film's_change": {"furthest_move": "Zn by 0.71 Å", "move_over_0.5_Å": "1 Zn and 1 In"}, "saddle": {"its_unstable_mode_moves_most": "H", "hydrogen": [{"nearest_O_Å": 2.643, "its_metals": "In at 1.83 Å (4 O)", "other_H_Å": 1.202, "Bader_charge_e": -0.28}, {"nearest_O_Å": 2.65, "its_metals": "In at 1.85 Å (4 O), In at 2.32 Å (4 O)", "other_H_Å": 1.202, "Bader_charge_e": -0.1}], "atoms_within_3.5_Å_of_the_moving_H_xyz": "H 0.00 0.00 0.00; H 0.55 -0.47 0.96; In -0.86 -0.27 -1.62; In -0.89 -1.36 1.66; O -0.86 -2.50 -0.23; Ga 2.48 0.02 -1.27; O 2.22 1.63 -0.51; O 1.16 -0.05 -2.63; O -1.25 0.46 2.65; O 2.64 -1.58 -0.37; Zn -0.15 3.11 0.26; O -1.92 2.57 0.50; In 1.14 -3.17 -0.23", "imaginary_wavenumber_cm⁻¹": 1020}, "end": {"hydrogen_is": "H₂", "hydrogen": [{"nearest_O_Å": 1.876, "other_H_Å": 0.76, "Bader_charge_e": 0.12}, {"nearest_O_Å": 2.472, "its_metals": "In at 2.29 Å (4 O)", "other_H_Å": 0.76, "Bader_charge_e": -0.15}], "trapped_electrons": {"of_the_highest_filled_level": "In with 3 O has 34% (and gains 0.96 e)"}}, "end_over_the_start_eV": {"r²SCAN": -0.28, "HSE06": -0.32, "DD-PBE0": -0.31, "HISS": -0.27}, "barrier_eV": {"r²SCAN": 0.94, "HSE06": 0.98, "DD-PBE0": 1.0, "HISS": 1.06, "HSE06, relaxed": 0.99}, "barrier's_range_across_methods": {"eV": 0.12, "percent_of_their_mean": 12}, "zero-point_change_eV": -0.03, "rates": {"100 °C": {"prefactor_THz": 38.0, "log10_of_the_rate_per_second": {"r²SCAN": 0.9, "HSE06": 0.4, "DD-PBE0": 0.0, "HISS": -0.7, "HSE06, relaxed": 0.2}, "range_in_decades": 1.6, "H's_rate_over_D's": 2.8}, "250 °C": {"prefactor_THz": 20.0, "log10_of_the_rate_per_second": {"r²SCAN": 4.3, "HSE06": 3.9, "DD-PBE0": 3.7, "HISS": 3.1, "HSE06, relaxed": 3.8}, "range_in_decades": 1.1, "H's_rate_over_D's": 2.0}, "400 °C": {"prefactor_THz": 15.0, "log10_of_the_rate_per_second": {"r²SCAN": 6.2, "HSE06": 5.9, "DD-PBE0": 5.7, "HISS": 5.3, "HSE06, relaxed": 5.8}, "range_in_decades": 0.9, "H's_rate_over_D's": 1.7}}, "notes": ["At the end, relaxing in HSE06 led to another structure, with a move of 1.1 Å, so that has no value."]}]}], "note_on_the_runs": "A run of rough relaxations has up to four, with the time of all and the steps of the longest.", "run_times": ["rough r²SCAN relaxations of a search, in our DFT code, 8 runs (175 atoms): 300 to 728 s each on 8 vCPUs (AMD EPYC).", "rough r²SCAN bands, with their saddles and descents, in our DFT code, 16 runs (175 atoms): 229 to 2,703 s each on 8 vCPUs (AMD EPYC, Intel Xeon).", "r²SCAN saddle search and single point, in our DFT code, 4 runs (175 atoms): 221 to 292 s each on 8 vCPUs (AMD EPYC).", "single points in HSE06, DD-PBE0, HISS, with the search for lower states, in our DFT code, 6 runs (175 atoms): 38 to 121 s each on one H200.", "HSE06 saddle search and single point, in our DFT code, 3 runs (175 atoms): 27 to 42 s each on one H200.", "r²SCAN relaxation and single point, in our DFT code, 3 runs (175 atoms): 159 to 232 s each on 8 vCPUs (AMD EPYC).", "HSE06 relaxation and single point, in our DFT code, 3 runs (175 atoms): 21 to 31 s each on one H200.", "the whole cell's rough r²SCAN force constants, by finite differences, in our DFT code, 4 runs (175 atoms): 180 to 196 s each on one H200."]}